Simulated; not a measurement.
{"formula": "FrBrF4", "space_group": "Immm", "property": "Bader charges", "method": {"name": "r²SCAN, with Bader's analysis of the density", "program": "our DFT code", "known_error": "In our tests on over 100 crystals, our DFT code's and VASP's mean charges of an element differed by 0.01 e in the median, and by about 0.3 e at most, in perchlorates, where our DFT code's match a calculation with all the electrons."}, "notes": ["A Bader charge is not an oxidation state: in a salt it's usually smaller, and in an alloy it also counts how the atoms share the space.", "Our own script averages the atoms' charges, and gives any maximum of the density on a bond between two like atoms of a non-metal or metalloid to those atoms.", "The values leave out spin–orbit coupling.", "The remaining notes are on the crystal's structure and ground state.", "Nearly all the compounds of Fr from which the hull is built are copies of like elements' compounds, so a missing competing phase is likelier than usual.", "The gap of a halide in r²SCAN is typically 25 to 35% too narrow, by our tests."], "values": {"mean_charges_e": {"Fr": 0.97, "Br": 1.51, "F": -0.62}, "mean_basin_volumes_Å3": {"Fr": 39.2, "Br": 18.5, "F": 16.1}}, "structure": {"cell": {"a": 5.644, "b": 7.032, "c": 12.489}, "sites": [["Fr", "4i", 0, 0, 0.2171], ["Br", "2b", 0, 0.5, 0.5], ["Br", "2d", 0.5, 0, 0.5], ["F", "4g", 0, 0.2288, 0], ["F", "4j", 0.5, 0, 0.3459], ["F", "8l", 0, 0.3108, 0.3898]], "relaxed_in": "r²SCAN", "starting_structure": "a guess, made by putting other elements into another crystal's structure, with its cell estimated from like compounds, by learned potentials and a fit to DFT's volumes"}, "ground_state": {"method": "r²SCAN", "program": "our DFT code", "energy_above_hull_meV_per_atom": 0, "magnetic_order": "none"}, "run_times": {"this_property": ["Our DFT code, r²SCAN single point with Bader charges (12 atoms, 147 k-points): 20 s on 4 vCPUs (Intel Xeon)."]}}